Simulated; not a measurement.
{"reaction": "RhCl3 + BH3 → RhHCl2 + BH2Cl", "what": "Exchange of ligands in the gas: Cl on Rh changes places with H on the B of BH3.", "about": "One reaction of two uncharged molecules in the gas. The first is a precursor for atomic layer or chemical vapour deposition, a fragment of one or the product of its earlier exchanges, and the other a co-reactant, etchant, by-product or radical that it may meet. Such reactions run where doses overlap, and are only analogues of those on a surface. The reaction was listed by rule, so the same pair may react faster in another way, and its molecules may never have been made. Each is taken as a monomer, though some, such as BH3 and many of Al's, dimerise. Formulas show which atoms are joined, and no multiple bonds.", "method": {"program": "PySCF 2.15.1, in Gaussian basis sets with density fitting. Elements beyond Kr have scalar-relativistic core potentials, and lighter ones no relativity.", "search": "The learned potential OrbMol-v2 searched each molecule's shapes, conformers and spins. It sought the path from random guesses with the bonds half made, and by drawing the free molecules together, and followed each saddle down on both sides. Isomers of one complex are taken to interconvert freely.", "structures": "The lowest few forms of each molecule and the lowest path's saddles were relaxed in ωB97X-D3(BJ), in def2-TZVP with def2-SVP on C and H. So were that path's intermediates, and the reactants' complex and the deepest one where the potential binds them by over 34 kJ/mol, in one whole spin. That functional also gave the harmonic vibrations (by finite differences), the dipoles, the Mayer bond orders and the Hirshfeld charges, whose free atoms are spherical, spin-restricted Hartree–Fock ones.", "energies": "Single points on those structures in def2-TZVPD, with no counterpoise correction. ωB97M-V is the main method, and each molecule has the spin that is lowest in it. Open shells are unrestricted, and so is a singlet saddle, pair's complex or molecule with a partly filled d shell, where ωB97X-D3(BJ) finds that lower. Those states were tested for stability only in that functional, from which the others start. The d⁰ molecules of Cr, Ru and Os were tested too, unless a doubt says otherwise, but are taken as open shells only where all four functionals prefer that by 8 kJ/mol or more, since exact exchange favours it. Other singlet molecules are restricted and untested. r²SCAN has no exact exchange, and usually puts barriers too low. Spin–orbit coupling is left out, but for the levels of free O, OH and halogen atoms, which are from separate first-order PBE0 runs in our DFT code.", "CCSD(T)": "On restricted Hartree–Fock orbitals with a frozen core, in def2-TZVPP, plus MP2's change on going to def2-QZVPP. It isn't extrapolated to a complete basis. Transition metals' outer s and p shells, and the d shells of Ga to Br and In to I, are correlated in these valence bases with no counterpoise correction, which overbinds their saddles and complexes (by up to 26 kJ/mol, or 39%, in a few tests in MP2).", "thermal_terms": "Ideal gases at 1 bar, of rigid rotors with unscaled harmonic vibrations, each in one conformer. The entropy of modes under about 100 cm⁻¹ is damped by Grimme's formula. All the methods share these terms.", "rates": "Transition-state theory from the free reactants over each saddle, with Eckart's tunnelling. That is in series with their meeting, as hard spheres 5 Å across, and with the products' parting, by detailed balance with such a meeting (or for a single product, with its falling apart at kT/h). They're forward rates, in the limit of high pressure, with any complex in a steady state. An error of 10 kJ/mol changes one eightfold at 300 °C. The shared entropies' error can be tenfold too, and isn't in the spread."}, "known_errors": ["Against measurements on small molecules, ωB97M-V missed three of our five marks. Its reaction enthalpies are off by 7 kJ/mol on average (8%) in 27 cases with no transition metal, which passed, and by 20 (24%) in 14 with one, which missed. Its 16 rates of abstraction are off threefold on average, which passed. Its 12 other rates are off twentyfold, and their changes between like cases by 106%, which missed. The worst are its only two of transition metals: Ti(NMe2)4 with NH3 is ten million times too slow, for no known reason, and Fe(CO)4 with H2, which changes spin, 20,000 times too fast. Its 20 activation energies are off by 7 kJ/mol (42%), which missed. In that order CCSD(T), which lacks that Ti case, is off by 6%, 16%, elevenfold, eightfold and 21%. Four more cases have no calculated rate. Nearly all the rates are of silanes and germanes, and none is of Mo, W, Ru, Rh or Ir, nor of an exchange between centres, a silylation, an addition to an oxo or a transfer of O.", "In 47 random cases with a rate, most of them small, a separate search from other random starts gave one over ten times higher in 1 (2%), by 300,000 times, and over ten times lower in 2.", "DFT refines only the potential's lowest saddle for a stage, unless that fails. "], "molecules": {"RhCl3": {"spin": "singlet", "other_spins_over_it_kJ_mol": {"triplet": {"ωB97M-V": 8.6, "PW6B95-D3(BJ)": -3.1, "PBE0-D3(BJ)": -10.5, "r²SCAN-D4": -22.6}, "quintet": {"ωB97M-V": 30.4, "PW6B95-D3(BJ)": 22.2, "PBE0-D3(BJ)": 11.1, "r²SCAN-D4": -10.9}}, "reacting_bonds": ["Rh–Cl 2.16 Å, order 1.09"], "charges_e": ["Rh +0.47"], "dipole_D": 2.44, "symmetry_number": 3}, "BH3": {"spin": "singlet", "reacting_bonds": ["B–H 1.20 Å, order 0.98"], "charges_e": ["B +0.18"], "dipole_D": 0.0, "symmetry_number": 6}, "RhHCl2": {"spin": "triplet", "other_spins_over_it_kJ_mol": {"singlet": {"ωB97M-V": 7.8, "PW6B95-D3(BJ)": 12.0, "PBE0-D3(BJ)": 18.5, "r²SCAN-D4": 26.8}}, "reacting_bonds": ["Rh–H 1.51 Å, order 0.94"], "charges_e": ["Rh +0.44"], "dipole_D": 0.22, "symmetry_number": 1}, "BH2Cl": {"spin": "singlet", "reacting_bonds": ["B–Cl 1.74 Å, order 1.32"], "charges_e": ["B +0.17"], "dipole_D": 0.64, "symmetry_number": 2}}, "reaction_enthalpy_at_298_K_kJ_mol": {"ωB97M-V": -122.0, "PW6B95-D3(BJ)": -118.0, "PBE0-D3(BJ)": -128.1, "r²SCAN-D4": -125.0, "CCSD(T)": -116.9, "range": "11.2 kJ/mol, 9% of their mean size", "signs": "agree"}, "of_which_zero_point_kJ_mol": 0.1, "reaction_entropy_at_298_K_J_mol_K": 30.8, "ωB97M-V_reaction_free_energy_at_1_bar_kJ_mol": {"100 °C": -133.6, "200 °C": -136.7, "300 °C": -139.9, "400 °C": -143.0}, "paths": [{"whole_spin": "singlet", "tries": 192, "path": "The lowest that one search found. A lower one may exist.", "another_search": "Those tries were in two searches, and the other's path is 0.0 powers of ten slower at 300 °C in ωB97M-V.", "stages": [{"saddle_between": "an intermediate with both the old and the new bonds and the products' complex, by descents in DFT", "imaginary_mode_cm-1": "66i", "enthalpy_over_the_free_reactants_at_298_K_kJ_mol": {"ωB97M-V": -128.4, "PW6B95-D3(BJ)": -140.2, "PBE0-D3(BJ)": -148.3, "r²SCAN-D4": -151.5, "CCSD(T)": -139.1, "range": "23.1 kJ/mol, 16% of their mean size", "signs": "agree"}, "of_which_zero_point_kJ_mol": 12.6, "entropy_at_298_K_J_mol_K": -164.6, "parting": ["Rh–Cl 2.28 Å, order 0.67", "B–H 1.36 Å, order 0.58"], "forming": ["Rh–H 1.72 Å, order 0.37", "B–Cl 1.91 Å, order 0.83"], "other_bonds_between_the_two": ["Rh–B 2.03 Å, order 0.50", "Rh–H 1.87 Å, order 0.24"], "charge_on_the_first_reactants_atoms_e": 0.02, "structure_Å": "Rh 0.00 0.00 0.00; Cl 1.47 0.60 -1.64; Cl -1.57 -1.53 -0.44; Cl -1.56 1.58 -0.19; B 2.02 0.14 0.13; H 3.15 0.33 0.46; H 1.17 0.96 0.80; H 1.53 -1.04 0.29"}], "lowest_complexes_found": [{"what": "the products' complex", "enthalpy_over_the_free_reactants_at_298_K_kJ_mol": {"ωB97M-V": -233.4, "PW6B95-D3(BJ)": -234.7, "PBE0-D3(BJ)": -255.1, "r²SCAN-D4": -264.7, "range": "31.3 kJ/mol, 13% of their mean size", "signs": "agree"}, "entropy_at_298_K_J_mol_K": -153.0, "parting": ["Rh–Cl 3.56 Å, order 0.05", "B–H 2.07 Å, order 0.13"], "forming": ["Rh–H 1.50 Å, order 0.81", "B–Cl 1.70 Å, order 1.40"], "other_bonds_between_the_two": ["Rh–B 1.90 Å, order 0.88", "Rh–H 1.78 Å, order 0.27", "Rh–H 1.78 Å, order 0.27"], "charge_on_the_first_reactants_atoms_e": -0.11}, {"what": "an intermediate with both the old and the new bonds", "enthalpy_over_the_free_reactants_at_298_K_kJ_mol": {"ωB97M-V": -126.4, "PW6B95-D3(BJ)": -137.2, "PBE0-D3(BJ)": -145.1, "r²SCAN-D4": -146.8, "range": "20.4 kJ/mol, 15% of their mean size", "signs": "agree"}, "entropy_at_298_K_J_mol_K": -155.9, "parting": ["Rh–Cl 2.27 Å, order 0.70", "B–H 1.32 Å, order 0.66"], "forming": ["Rh–H 1.80 Å, order 0.29", "B–Cl 1.93 Å, order 0.81"], "other_bonds_between_the_two": ["Rh–B 2.03 Å, order 0.49", "Rh–H 1.81 Å, order 0.29"], "charge_on_the_first_reactants_atoms_e": 0.03}, {"what": "the reactants' complex", "enthalpy_over_the_free_reactants_at_298_K_kJ_mol": {"ωB97M-V": -71.4, "PW6B95-D3(BJ)": -86.2, "PBE0-D3(BJ)": -97.7, "r²SCAN-D4": -119.9, "range": "48.5 kJ/mol, 52% of their mean size", "signs": "agree"}, "entropy_at_298_K_J_mol_K": -139.5, "parting": ["Rh–Cl 2.18 Å, order 1.09", "B–H 1.32 Å, order 0.58"], "forming": ["Rh–H 1.72 Å, order 0.33", "B–Cl 3.41 Å, order 0.00"], "other_bonds_between_the_two": ["Rh–B 2.05 Å, order 0.72"], "charge_on_the_first_reactants_atoms_e": 0.01}]}, {"whole_spin": "triplet", "tries": 64, "path": "The lowest found. A lower one may exist.", "stages": [{"saddle_between": "an intermediate with both the old and the new bonds and the products' complex, by descents in DFT", "imaginary_mode_cm-1": "160i", "enthalpy_over_the_free_reactants_at_298_K_kJ_mol": {"ωB97M-V": -62.8, "PW6B95-D3(BJ)": -74.5, "PBE0-D3(BJ)": -87.7, "r²SCAN-D4": -91.5, "CCSD(T)": -60.6, "range": "30.9 kJ/mol, 41% of their mean size", "signs": "agree"}, "of_which_zero_point_kJ_mol": 9.1, "entropy_at_298_K_J_mol_K": -134.1, "parting": ["Rh–Cl 2.22 Å, order 0.83", "B–H 1.32 Å, order 0.56"], "forming": ["Rh–H 1.82 Å, order 0.41", "B–Cl 1.96 Å, order 0.68"], "other_bonds_between_the_two": ["Rh–B 2.53 Å, order 0.22"], "charge_on_the_first_reactants_atoms_e": 0.16, "spin_on_them": 1.81, "structure_Å": "Rh 0.00 0.00 0.00; Cl 1.85 -0.14 -1.21; Cl 0.19 -1.98 0.97; Cl -0.56 1.35 1.68; B -1.51 -2.02 0.00; H -2.40 -2.05 0.79; H -1.52 -0.82 -0.55; H -1.42 -2.81 -0.90"}]}], "rates": {"whole_spin": "singlet", "°C": [100, 200, 300, 400], "log10_rate_constant_cm3_per_molecule_and_s": {"ωB97M-V": [-9.2, -9.2, -9.1, -9.1], "PW6B95-D3(BJ)": [-9.2, -9.2, -9.1, -9.1], "PBE0-D3(BJ)": [-9.2, -9.2, -9.1, -9.1], "r²SCAN-D4": [-9.2, -9.2, -9.1, -9.1], "CCSD(T)": [-9.2, -9.2, -9.1, -9.1], "range": [0.0, 0.0, 0.0, 0.0]}, "ωB97M-V_log10_chance_per_collision": [0.0, 0.0, 0.0, 0.0], "ωB97M-V_limited_at_300_°C_by": "the reactants' meeting, so this is only a ceiling, and the need to line up can make the real rate far lower", "ωB97M-V_tunnelling_factor_at_the_highest_saddle": [1.0, 1.0, 1.0, 1.0]}, "doubts": ["Some of these results are doubtful; see the notes after them."], "notes_on_the_results": {"doubts": ["RhCl3 is lower as a triplet in PW6B95-D3(BJ) (3 kJ/mol) and PBE0-D3(BJ) (10 kJ/mol) and r²SCAN-D4 (23 kJ/mol), but every method's values are for the singlet.", "RhCl3 is lower as a quintet in r²SCAN-D4 (11 kJ/mol), but every method's values are for the singlet.", "CCSD(T) is unsure for RhHCl2, whose T1 diagnostic is 0.063.", "In DFT the singlet path stops at an intermediate, and the rest of the way wasn't followed, so a higher saddle may have been missed.", "In DFT the triplet path stops at an intermediate, and the rest of the way wasn't followed, so a higher saddle may have been missed.", "The rate is the singlet path's, which the products in their lowest spins can reach only by a change of spin. That crossing wasn't calculated, and can make it far slower, unless they can first form in that spin at little cost.", "Its highest saddle lies below the free reactants in electronic energy, where transition-state theory overstates the rate."]}, "run_times": ["search over shapes, conformers and spins, with the learned potential OrbMol-v2, 4 runs (4 atoms): 12 to 26 s each on 4 vCPUs (AMD EPYC).", "ωB97X-D3(BJ) relaxations and vibrations, and single points in four functionals, in PySCF, 2 runs (4 atoms): 741 to 2,170 s each on 16 vCPUs (AMD EPYC, Intel Xeon).", "ωB97X-D3(BJ) relaxations and vibrations, and single points in four functionals, in PySCF, 2 runs (4 atoms): 14 to 18 s each on 4 vCPUs (AMD EPYC).", "search for a reaction's path, with the learned potential OrbMol-v2, 3 runs (8 atoms): 179 to 371 s each on 16 vCPUs (AMD EPYC).", "ωB97X-D3(BJ) single points along a path, in PySCF (8 atoms): 614 s on 8 vCPUs (AMD EPYC).", "ωB97X-D3(BJ) saddle search and vibrations, and single points in four functionals, in PySCF, 2 runs (8 atoms): 712 to 1,658 s each on 8 vCPUs (AMD EPYC, Intel Xeon).", "ωB97X-D3(BJ) relaxation of a complex, its vibrations, and single points in four functionals, in PySCF, 6 runs (8 atoms): 384 to 697 s each on 8 vCPUs (AMD EPYC).", "CCSD(T) in a triple-zeta basis, and MP2 in that and a quadruple-zeta one, in PySCF, 5 runs (4 to 8 atoms): 411 to 1,339 s each on 8 vCPUs (AMD EPYC).", "ωB97X-D3(BJ) single points along a path, and a saddle search from its top, in PySCF, 2 runs (8 atoms): 2,701 to 6,678 s each on 8 vCPUs (AMD EPYC, Intel Xeon).", "CCSD(T) in a triple-zeta basis, and MP2 in that and a quadruple-zeta one, in PySCF (8 atoms): 4,025 s on 16 vCPUs (AMD EPYC).", "CCSD(T) in a triple-zeta basis, and MP2 in that and a quadruple-zeta one, in PySCF, 2 runs (4 atoms): 5 to 42 s each on 4 vCPUs (AMD EPYC)."]}